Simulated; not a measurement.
{"formula": "Ba4In5", "space_group": "P6_3/mmc", "property": "plasma frequency and Fermi velocity", "method": {"name": "r²SCAN", "program": "The DFT code and BoltzTraP2 26.3.1", "known_error": "In our tests on 28 metals, its plasma frequencies missed the measured ones by 13% in the median and were mostly too high, most of all in the magnets Fe and FeSn, at 1.7 and 2.6 times the measured."}, "notes": ["BoltzTraP2 interpolated the bands from 1232 irreducible k-points. The sums over the Fermi surface are at 300 K, without spin–orbit coupling. The plasma frequency is Drude's, unscreened. All electrons are taken to have one mean free path λ, which isn't calculated. Correlations that make electrons heavier are left out.", "These are the figures of the magnetic order that is given, and can change much with that order."], "caution": "The crystal's structure or ground state is in some doubt; see the notes after the results.", "structure": {"cell": {"a": 6.44, "c": 18.445}, "sites": [["Ba", "4e", 0, 0, 0.143], ["Ba", "4f", "1/3", "2/3", 0.0727], ["In", "4f", "1/3", "2/3", 0.6221], ["In", "6h", 0.4938, 0.9876, 0.25]], "relaxed_in": "r²SCAN", "starting_structure": "a guess, made by putting other elements into another crystal's structure, and relaxing or resizing it with learned potentials"}, "values": {"plasma_frequency_eV": 1.34, "rms_fermi_velocity_1e5_m_per_s": 2.61, "resistivity_times_mean_free_path_1e-16_ohm_m2": 77.6, "lowest_plasma_frequency_eV": 1.34, "highest_plasma_frequency_eV": 1.36, "resistivity_times_mean_free_path_along_best_axis_1e-16_ohm_m2": 75.9, "resistivity_times_mean_free_path_along_worst_axis_1e-16_ohm_m2": 78.4, "spin_polarisation_of_current_percent": 15}, "ground_state": {"method": "r²SCAN", "program": "dft", "energy_above_hull_meV_per_atom": 41, "magnetic_order": "ferromagnetic", "kind_of_order_is_decided_in_this_method": false}, "notes_on_the_results": {"notes": ["The plasma frequency is 1.34 eV in the ab plane and 1.36 along c, with a root mean square of 1.34.", "The resistivity times λ is 78.4 × 10⁻¹⁶ Ω m² in the ab plane and 75.9 along c, with a harmonic mean of 77.6.", "The mean plasma frequency is 1.02 eV for the majority spin and 0.88 eV for the minority spin, which add in squares. In these sums the two spins have 0.21 and 0.17 states per eV and atom, with root-mean-square velocities of 2.67 and 2.53 × 10⁵ m/s. With one relaxation time, the current's spin polarisation is 15%, in favour of the majority spin.", "The remaining notes are on the crystal's structure and ground state.", "The magnetic order is undecided, since a rougher run with opposed spins, which are slight within the atomic spheres, ended near or below parallel spins and wasn't followed up. DFT often gives a metal weak moments that the real one lacks, so this one's may not be real."]}, "run_times": {"this_property": ["r²SCAN single point with band energies, 12 runs (18 atoms, 192 k-points, spin-polarised): from 27 s (bands at 16 k-points) to 4.0 min (bands at 320 k-points) on 16 vCPUs, summing to 22 min.", "BoltzTraP2, band interpolation and Boltzmann transport, 6 runs (18 atoms): from 3 s (15 bands, 16 irreducible k-points) to 23 s (17 bands, 1,232 irreducible k-points) on 4 vCPUs (AMD EPYC), summing to 42 s.", "Together these used 6.0 vCPU-hours."]}}